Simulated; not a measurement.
{"formula": "Fe3Ta2S8", "space_group": "Pbam", "property": "magnetic ground state among collinear orders", "method": {"name": "r²SCAN", "program": "dft", "known_error": "On metals of V to Ni other than oxides and halides in our tests, it told rightly whether a magnet has a net moment or is an antiferromagnet in 82 of 96, made strong magnets' net moments 14% too large on average, and gave moments to 13 of 22 that have no magnetic order. Its competing phases and elements may have used any of our builds. Put on one zero, their energies agreed within 0.13 meV per atom in nine of ten, but about one magnetic run in fifty ended in another state."}, "notes": ["The moments are spins alone, and a site's is that within a sphere whose radius is about 0.4 of its atom's shortest bond.", "A label such as Fe1 counts that element's sites, in the structure's order.", "The values with spin–orbit coupling rest on a further run, with no atom moved and the spins started along c. All the others leave it out.", "In our tests r²SCAN made most magnetic metals' net moments too large, a few by over half. A weak moment can be several times too large, and even a large one may not be real.", "Without a U, r²SCAN can turn an insulating sulfide or selenide with moments into a metal, as r²SCAN did GaV₄S₈ in our tests, though most such metals had no gap in HSE06 either."], "caution": "Some of these results are doubtful; see the notes after them.", "values": {"magnetic_order": "ferromagnetic", "kind_of_order_is_decided_in_this_method": true, "net_moment_μB_per_formula_unit": 6.0, "magnetisation_T": 0.28, "site_moments_μB": {"Fe1": 2.08, "Fe2": 2.25, "Ta": -0.16}, "spin_polarisation_at_fermi_level_percent": -93, "whole_band_gap_of_the_insulating_spin_eV": 0.99, "with_spin_orbit": {"sizes_of_spin_moments_μB": {"Fe": {"from": 2.1, "to": 2.25}, "Ta": 0.16}, "net_spin_moment_μB_per_formula_unit": 6.0}, "without_it_on_the_same_k_points": {"sizes_of_spin_moments_μB": {"Fe": {"from": 2.1, "to": 2.25}, "Ta": 0.16}, "net_spin_moment_μB_per_formula_unit": 6.0}, "list_of_orders": [{"order": "parallel spins", "energy_meV_per_magnetic_atom": 0}, {"order": "spins opposed in none of the Fe1–Fe1 pairs at 3.28 Å, all of the Fe1–Fe2 pairs at 4.23 Å and none at 5.02 Å", "energy_meV_per_magnetic_atom": 16.4}, {"order": "spins opposed in none of the Fe1–Fe1 pairs at 3.28 Å, half of the Fe1–Fe2 pairs at 4.23 Å and half at 5.02 Å", "energy_meV_per_magnetic_atom": 18.1}, {"order": "spins opposed in all of the Fe1–Fe1 pairs at 3.28 Å, all of the Fe1–Fe2 pairs at 4.23 Å and all at 5.02 Å", "energy_meV_per_magnetic_atom": 93}]}, "structure": {"cell": {"a": 10.515, "b": 14.547, "c": 3.281}, "sites": [["Fe", "2a", 0, 0, 0], ["Fe", "4g", 0.1422, 0.2718, 0], ["Ta", "4h", 0.1927, 0.8756, 0.5], ["S", "4g", 0.0192, 0.846, 0], ["S", "4g", 0.2137, 1.001, 0], ["S", "4h", 0.0744, 0.3684, 0.5], ["S", "4h", 0.2328, 0.711, 0.5]], "relaxed_in": "r²SCAN", "starting_structure": "a guess, made by putting other elements into another crystal's structure, and relaxing or resizing it with learned potentials"}, "ground_state": {"method": "r²SCAN", "program": "dft", "energy_above_hull_meV_per_atom": 56}, "notes_on_the_results": {"notes": ["By their coarse meshes of k-points, the list's energies can be several meV off.", "The polarisation is averaged over about 0.1 eV, and is negative since it favours the minority spin.", "This is the lowest state found from 16 collinear starts. The list's distances and energies, per Fe, are from rougher runs with fewer k-points, on the structure relaxed from parallel spins. With the two compared states relaxed and with the full k-points, the best other state lies 16.0 meV per Fe higher. The list leaves out further states, from +38 up.", "It is a half-metal, with its gap in the majority spin. The polarisation's average reaches an edge of that gap, so the polarisation isn't a half-metal's 100% in the other spin, and the crystal may only be near one."]}}